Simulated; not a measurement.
{"formula": "Zr2Mn3Ru", "space_group": "P6_3/mmc", "property": "altermagnetism and spin splitting", "method": {"name": "r²SCAN", "program": "dft", "known_error": "Its classing of a given order agreed with a second analysis for all 137 antiferromagnets in our tests, so it is as sure as the calculated order and structure."}, "notes": ["The remaining notes are on the crystal's structure and ground state.", "A non-collinear magnetic order, of which none was calculated, may be lower.", "r²SCAN can give a metal moments that are too large, or that the real one lacks, and can choose the wrong order.", "r²SCAN's large moments on Mn made several metals' volumes over 5% too large in our tests."], "caution": "The crystal's structure or ground state is in some doubt; see the notes after the results.", "values": {"is_altermagnet": false, "largest_spin_moment_within_a_sphere_μB": 3.2, "best_other_order_less_best_altermagnet_meV_per_magnetic_atom": -24}, "structure": {"cell": {"a": 5.131, "c": 8.559}, "sites": [["Zr", "4f", "1/3", "2/3", 0.0617], ["Mn", "6h", 0.8316, 0.6632, 0.25], ["Ru", "2a", 0, 0, 0]], "relaxed_in": "r²SCAN", "starting_structure": "a guess, made by putting other elements into another crystal's structure, and relaxing or resizing it with learned potentials"}, "ground_state": {"method": "r²SCAN", "program": "dft", "energy_above_hull_meV_per_atom": 43, "magnetic_order": "antiferromagnetic"}, "notes_on_the_results": {"notes": ["In the calculated order, spins are opposed in 2/3 of the Mn–Mn pairs at 2.54 Å and in 2/3 at 2.59 Å. The real crystal's pattern can be another.", "It isn't an altermagnet, since a translation takes one spin's atoms to the other's, which makes the two spins' bands the same at every k-point. Of the orders that were searched, the best altermagnet lies 24 meV per Mn higher. That compares the best order of each sort on the structure and k-points of the search's rougher runs, and so leaves out what each gains by relaxing.", "The remaining notes are on the crystal's structure and ground state.", "In its magnetic order, a distortion strains the crystal by up to 0.9% and shifts atoms by up to 0.09 Å, which is averaged out in the structure that is given."]}}